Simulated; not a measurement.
{"formula": "La4SiSbS2", "space_group": "P2/m", "property": "plasma frequency and Fermi velocity", "method": {"name": "r²SCAN+rVV10", "program": "The DFT code and BoltzTraP2 26.3.1", "known_error": "In our tests on 28 metals, its plasma frequencies missed the measured ones by 13% in the median and were mostly too high, most of all in the magnets Fe and FeSn, at 1.7 and 2.6 times the measured."}, "notes": ["BoltzTraP2 interpolated the bands from 660 irreducible k-points. The sums over the Fermi surface are at 300 K, without spin–orbit coupling. The plasma frequency is Drude's, unscreened. All electrons are taken to have one mean free path λ, which isn't calculated. Correlations that make electrons heavier are left out."], "structure": {"cell": {"a": 7.594, "b": 4.361, "c": 7.453, "beta": 109.69}, "sites": [["La", "2m", 0.2362, 0, 0.7403], ["La", "2n", 0.2426, 0.5, 0.2541], ["Si", "1a", 0, 0, 0], ["Sb", "1e", 0.5, 0.5, 0], ["S", "1f", 0, 0.5, 0.5], ["S", "1g", 0.5, 0, 0.5]], "relaxed_in": "r²SCAN+rVV10", "starting_structure": "a guess, made by putting other elements into a known structure and scaling its cell"}, "values": {"plasma_frequency_eV": 3.17, "rms_fermi_velocity_1e5_m_per_s": 6.21, "resistivity_times_mean_free_path_1e-16_ohm_m2": 30.5, "lowest_plasma_frequency_eV": 3.08, "highest_plasma_frequency_eV": 3.25, "resistivity_times_mean_free_path_along_best_axis_1e-16_ohm_m2": 29.0, "resistivity_times_mean_free_path_along_worst_axis_1e-16_ohm_m2": 31.7}, "ground_state": {"method": "r²SCAN+rVV10", "program": "dft", "energy_above_hull_meV_per_atom": 59, "magnetic_order": "none"}, "notes_on_the_results": {"notes": ["The plasma frequency is 3.25 eV along b, 3.18 normal to the ab plane and 3.08 along a, with a root mean square of 3.17. On their own k-mesh, these sums have 0.29 states per eV and atom at the Fermi level.", "The resistivity times λ is 29.0 × 10⁻¹⁶ Ω m² along b, 31.0 at 15° from [101] and 31.7 at 14° from [10−1], with a harmonic mean of 30.5."]}, "run_times": {"this_property": ["r²SCAN+rVV10 single point with band energies, 5 runs (8 atoms, 210 k-points): from 13 s (bands at 100 k-points) to 23 s (bands at 660 k-points) on 16 vCPUs (AMD EPYC), summing to 90 s.", "BoltzTraP2, band interpolation and Boltzmann transport, 3 runs (8 atoms): from 2 s (3 bands, 100 irreducible k-points) to 3 s (3 bands, 660 irreducible k-points) on 4 vCPUs (AMD EPYC), summing to 7 s.", "Together these used 24 vCPU-minutes."]}}